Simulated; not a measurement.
{"formula": "Hf3TiPt4", "space_group": "Pm", "property": "Bader charges", "method": {"name": "r²SCAN, with Bader's analysis of the density", "program": "our DFT code", "known_error": "In our tests on over 100 crystals, our DFT code's and VASP's mean charges of an element differed by 0.01 e in the median, and by about 0.3 e at most, in perchlorates, where our DFT code's match a calculation with all the electrons."}, "notes": ["Sites are numbered by element in the order of the structure's list, and are given only where an element's atoms differ by 0.05 e or more.", "A Bader charge is not an oxidation state: in a salt it's usually smaller, and in an alloy it also counts how the atoms share the space.", "Our own script averages the atoms' charges, and gives any maximum of the density on a bond between two like atoms of a non-metal or metalloid to those atoms.", "Electrons between the atoms, as in an electride, count as an atom's unless the density has a maximum there.", "The values leave out spin–orbit coupling."], "values": {"mean_charges_e": {"Hf": 1.84, "Ti": 1.58, "Pt": -1.77}, "charges_of_unlike_sites_e": {"Pt1": -1.79, "Pt2": -1.75, "Pt3": -1.81, "Pt4": -1.75}, "mean_basin_volumes_Å3": {"Hf": 13.1, "Ti": 10.1, "Pt": 23.8}}, "structure": {"cell": {"a": 5.383, "b": 4.33, "c": 6.199, "beta": 90.96}, "sites": [["Hf", "1a", 0, 0, 0], ["Hf", "1a", 0.2149, 0, 0.4988], ["Hf", "1b", 0.5068, 0.5, 0.8523], ["Ti", "1b", 0.7174, 0.5, 0.3484], ["Pt", "1a", 0.5264, 0, 0.14], ["Pt", "1a", 0.6981, 0, 0.6162], ["Pt", "1b", 0.019, 0.5, 0.7151], ["Pt", "1b", 0.1938, 0.5, 0.2218]], "relaxed_in": "r²SCAN", "starting_structure": "a guess, made by putting other elements into another crystal's structure, and relaxing or resizing it with learned potentials"}, "ground_state": {"method": "r²SCAN", "program": "our DFT code", "energy_above_hull_meV_per_atom": 27, "magnetic_order": "none"}, "run_times": {"this_property": ["Our DFT code, r²SCAN single point with Bader charges (8 atoms, 588 k-points): 31 s on 16 vCPUs (AMD EPYC)."]}}